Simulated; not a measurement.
{"material": "P2/c YTaO₄(001) on Ia-3 Ho₂O₃(100)", "family": "junctions of semiconductors and insulators", "design": {"substrate": "Ho2O3", "film": "YTaO4", "fit": 1}, "method": "One abrupt interface between two stoichiometric slabs in vacuum, at 0 K, with the film strained to the substrate. Indices are on the axes of each space group's standard setting. Each crystal was relaxed beforehand in r²SCAN+rVV10 in VASP. The learned potential PET-MAD ranked its faces and endings, and with D3 chose the arrangement, and but for magnetic metals and some other magnets set the film's thinning and inner displacements and each slab's far face, which DFT holds as they are. r²SCAN+rVV10 in our DFT code (PAW, 480 eV, dipole correction) relaxed up to 6 Å on each side of the interface, and the same atoms of each slab alone, for up to three pairs of endings. The values are those of the pair with the highest work of separation less the cost of its two cuts, which is the potential's less what the bare slabs gain in DFT. Band edges are those of the unstrained bulk crystals in HSE06, plus any spin–orbit shift from r²SCAN in VASP, lined up by the atoms' potentials in each slab's middle, and followed to the interface along any field there.", "check_against_measurements": {"summary": "The valence offsets were compared with published measurements on 103 pairs, whatever face was measured, and the conduction offsets on 40, many of them derived from measured gaps. They were 0.91 and 0.93 eV off (root mean square). Half of the valence offsets were within 0.38 eV, but 19 missed by over 1 eV, and the worst by 3.9 eV. Sorted afterwards, those with a face that is said to be made neutral by a partly filled plane, or with a warning of a field, did no better than predicting no change, and those with a gap of over 6 eV were about 1.2 eV off. The work and the dipole are unchecked. About a fifth of the library was added after this comparison: most of its magnets, ordered alloys and semimetals, every crystal of over 24 atoms, and those with Pr, Nd or a noble gas.", "properties": {"valence offset": {"bar": "missed, with a mean error in a change of 0.92 eV, against a bar of 0.35 and 1.76 for predicting no change", "least_change_taken_as_resolved": "0.95 eV"}, "conduction offset": {"bar": "missed, with a mean error in a change of 0.70 eV, against a bar of 0.35 and 1.42 for predicting no change", "least_change_taken_as_resolved": "0.95 eV"}}}, "known_limit": "Where our DFT code holds a lanthanide's 4f shell in the core, it uses pslibrary's PAW files with an added f projector. That projector was set by agreement with VASP, so a repeat in VASP isn't wholly independent.", "warnings": ["The 4f electrons of Ho are held in the core, as for a trivalent atom, by pslibrary's PAW files with an added f projector that was set by agreement with VASP.", "Only those faces of Ho₂O₃ that have small cells were tried, so it may have one of lower energy.", "Nothing tests how far the two crystals would react in time, or whether this interface could be grown. Other faces, endings or oxygen contents can give very different values."], "caution": "Some of these results are doubtful; see the notes after them.", "substrate": {"formula": "Ho2O3", "space_group": "Ia-3", "lattice_lengths_A": [10.5, 10.5, 10.5], "face": "(100)", "cells_in_the_ending": 1, "outer_planes_before_relaxing": "O₂, Ho₂ at 1.3 Å, Ho₂ at 1.6 Å, O₆ at 2.4 Å (the cut goes through a plane of O₈, and leaves it partly filled, with O₂)", "on_the_relaxed_bare_face": "each element's outermost atom lies at a depth of 0.0 Å for O and 1.1 Å for Ho", "hse06_gap_eV": 5.54, "r2scan_rvv10_gap_without_spin_orbit_coupling_eV": 4.48, "spin_orbit_coupling_included": true, "bare_ionisation_energy_eV": 7.54, "bare_electron_affinity_eV": 2.01}, "film": {"formula": "YTaO4", "space_group": "P2/c", "lattice_lengths_A": [5.108, 5.432, 5.293], "face": "(001)", "cells_in_the_ending": 1, "outer_planes_before_relaxing": "O, O at 0.5 Å, YTa at 1.3 Å, O at 2.1 Å (the cut goes through a plane of O₂, and leaves it partly filled, with O)", "on_the_relaxed_bare_face": "each element's outermost atom lies at a depth of 0.0 Å for O, 1.0 Å for Y and 1.1 Å for Ta", "note": "The lattice lengths are the unstrained crystal's, and the bare levels the strained film's.", "hse06_gap_eV": 5.63, "r2scan_rvv10_gap_without_spin_orbit_coupling_eV": 4.56, "spin_orbit_coupling_included": true, "bare_ionisation_energy_eV": 8.62, "bare_electron_affinity_eV": 2.99}, "fit": "4 cells of YTaO₄(001) on 1 of Ho₂O₃(100), with [010] along [001], in 110.2 Å² and 328 atoms; the film is strained by +2.8% and −3.4% in the plane and +0.2% along its normal", "values": {"valence_offset_eV": -0.62, "conduction_offset_eV": -0.52, "work_of_separation_J_per_m2": 1.65, "shortest_distance_across_A": 1.95, "interface_dipole_eV": 0.46, "alignment": "staggered (type II), with the lower conduction edge in YTaO₄ and the higher valence edge in Ho₂O₃"}, "standard_errors": {}, "definitions": {"valence_offset_eV": "The film's valence edge less the substrate's.", "conduction_offset_eV": "The film's conduction edge less the substrate's.", "work_of_separation_J_per_m2": "The energy to part the interface into two relaxed slabs, with the film still strained.", "shortest_distance_across_A": "The shortest distance between an atom of the substrate and one of the film.", "interface_dipole_eV": "How far joining raises the film's levels against the substrate's, from where a common vacuum level puts them."}, "search": ["the learned potential PET-MAD, with D3's dispersion, relaxed 96 placings of 2 pairs of endings, and has a work of separation of 1.63 J/m² for this one", "Ho₂O₃ ends, before relaxing and in one cell of its face, in O₂, Ho₂ at 1.3 Å, Ho₂ at 1.6 Å, O₆ at 2.4 Å (the cut goes through a plane of O₈, and leaves it partly filled, with O₂)", "YTaO₄ ends, before relaxing and in one cell of its face, in O, O at 0.5 Å, YTa at 1.3 Å, O at 2.1 Å (the cut goes through a plane of O₂, and leaves it partly filled, with O)", "the potential has no spin, and was given Y in place of Ho"], "other_endings": ["in the same DFT with Ho₂O₃ ending in O, Ho₂ at 1.3 Å, Ho₂ at 1.6 Å, O₇ at 2.5 Å (the cut goes through a plane of O₈, and leaves it partly filled, with O), which ranks 0.40 J/m² behind: valence offset −1.91 eV, conduction offset −1.81 eV, dipole +1.20 eV and work of separation 1.41 J/m², with a bare ionisation energy of 5.51 eV for Ho₂O₃ and Ta–O nearest across (its joined cell's furthest atom, of O, moved 1.52 Å; less sure, for states deep in a bare slab's gap, a rearranged joined cell, a rearranged bare slab and the start of a reaction or of mixing)"], "bonding": "shortest distance across 1.95 Å (Ta–O, the film's atom first); contacts within 1.17 times their covalent radii and 0.7 Å of both atoms' shortest: Ta–O 1.8 per nm² at 1.95–2.09 Å, Y–O 1.8 per nm² at 2.14–2.18 Å, O–Ho 6.3 per nm² at 2.27–2.56 Å", "structure": {"cell_A": [[10.5, 0.0, 0.0], [0.0, 10.5, 0.0], [0.0, 0.0, 56.0]], "symbols": "O O Ho Ho Ho Ho O O O O O O O O O O Ho Ho Ho Ho Ho Ho Ho Ho O O O O O O O O O O O O Ho Ho Ho Ho Ho Ho Ho Ho O O O O O O O O O O O O Ho Ho Ho Ho Ho Ho Ho Ho O O O O O O O O O O O O Ho Ho Ho Ho Ho Ho Ho Ho O O O O O O O O O O O O Ho Ho Ho Ho Ho Ho Ho Ho O O O O O O O O O O O O Ho Ho Ho Ho Ho Ho Ho Ho O O O O O O O O O O O O Ho Ho Ho Ho Ho Ho Ho Ho O O O O O O O O O O Ho Ho Ho Ho O O O O Y Ta O O O O Y Ta O O O O Y Ta O O O O Y Ta O O O O Y Ta O O O O Y Ta O O O O Y Ta O O O O Y Ta O O O O Y Ta O O O O Y Ta O O O O Y Ta O O O O Y Ta O O O O Y Ta O O O O Y Ta O O O O Y Ta O O O O Y Ta O O O O Y Ta O O O O Y Ta O O O O Y Ta O O O O Y Ta O O O O Y Ta O O O O Y Ta O O O O Y Ta O O O O Y Ta O O O O Y Ta O O O O Y Ta O O O O Y Ta O O O O Y Ta O O", "substrate_atoms": 160, "positions_from_the_learned_potential_A": [[8.85, 6.67, 7.11], [3.6, 9.08, 7.11], [4.66, 7.72, 8.27], [9.91, 8.03, 8.27], [2.77, 10.4, 8.54], [8.02, 5.36, 8.55], [1.24, 8.83, 9.29], [9.36, 3.8, 9.42], [6.49, 6.92, 9.29], [4.11, 1.45, 9.42], [3.59, 6.32, 9.48], [8.84, 9.43, 9.48], [6.58, 4.08, 9.82], [1.33, 1.18, 9.82], [9.35, 6.61, 9.87], [4.09, 9.14, 9.87], [7.81, 7.96, 10.84], [7.98, 2.77, 10.76], [2.74, 2.49, 10.76], [2.55, 7.79, 10.84], [5.15, 0.3, 10.9], [10.4, 4.95, 10.9], [0.03, 10.23, 10.78], [5.27, 5.52, 10.78], [9.38, 1.3, 11.9], [4.13, 3.96, 11.9], [6.36, 9.26, 11.94], [1.11, 6.5, 11.94], [3.66, 1.14, 12.24], [1.59, 9.36, 12.22], [6.84, 6.39, 12.22], [8.91, 4.12, 12.24], [3.96, 6.82, 12.35], [6.53, 1.61, 12.14], [9.21, 8.94, 12.35], [1.27, 3.64, 12.14], [2.63, 5.23, 13.14], [7.88, 0.02, 13.14], [10.2, 2.61, 13.48], [0.32, 7.91, 13.5], [5.57, 7.84, 13.5], [4.94, 2.64, 13.48], [7.87, 5.25, 13.86], [2.62, 0.0, 13.86], [6.51, 3.66, 14.66], [3.98, 8.91, 14.66], [1.26, 1.59, 14.66], [9.23, 6.84, 14.66], [6.84, 9.36, 14.78], [8.91, 1.14, 14.78], [3.66, 4.11, 14.78], [1.59, 6.39, 14.78], [1.14, 9.23, 15.11], [6.39, 6.51, 15.11], [4.11, 1.26, 15.11], [9.36, 3.98, 15.11], [2.62, 2.62, 16.14], [2.62, 7.87, 16.14], [7.87, 7.87, 16.14], [7.87, 2.62, 16.14], [0.0, 5.59, 16.14], [5.25, 10.16, 16.14], [5.25, 4.91, 16.14], [0.0, 0.34, 16.14], [4.11, 6.51, 17.17], [9.36, 9.23, 17.17], [1.14, 3.98, 17.17], [6.39, 1.26, 17.17], [8.91, 6.39, 17.5], [6.84, 4.11, 17.5], [1.59, 1.14, 17.5], [3.66, 9.36, 17.5], [9.23, 1.59, 17.63], [1.26, 6.84, 17.63], [3.98, 3.66, 17.63], [6.51, 8.91, 17.63], [7.87, 0.0, 18.43], [2.62, 5.25, 18.43], [4.91, 7.87, 18.77], [5.59, 2.62, 18.77], [0.34, 2.62, 18.77], [10.16, 7.87, 18.77], [2.62, 0.0, 19.11], [7.87, 5.25, 19.11], [1.26, 8.91, 19.91], [9.23, 3.66, 19.91], [6.51, 6.84, 19.91], [3.98, 1.59, 19.91], [1.59, 4.11, 20.03], [3.66, 6.39, 20.03], [8.91, 9.36, 20.03], [6.84, 1.14, 20.03], [6.39, 3.98, 20.36], [1.14, 1.26, 20.36], [9.36, 6.51, 20.36], [4.11, 9.23, 20.36], [7.87, 7.87, 21.39], [7.87, 2.62, 21.39], [2.62, 2.62, 21.39], [2.62, 7.87, 21.39], [5.25, 0.34, 21.39], [0.0, 4.91, 21.39], [0.0, 10.16, 21.39], [5.25, 5.59, 21.39], [9.36, 1.26, 22.42], [4.11, 3.98, 22.42], [6.39, 9.23, 22.42], [1.14, 6.51, 22.42], [3.66, 1.14, 22.75], [1.59, 9.36, 22.75], [6.84, 6.39, 22.75], [8.91, 4.11, 22.75], [3.98, 6.84, 22.88], [6.51, 1.59, 22.88], [9.23, 8.91, 22.88], [1.26, 3.66, 22.88], [2.64, 5.22, 23.7], [7.89, 0.03, 23.68], [10.18, 2.61, 24.06], [0.31, 7.87, 24.06], [5.56, 7.87, 24.05], [4.92, 2.65, 24.05], [7.89, 5.26, 24.41], [2.62, 0.0, 24.4], [6.55, 3.66, 25.15], [3.99, 8.93, 25.39], [1.3, 1.6, 25.17], [9.26, 6.83, 25.41], [6.85, 9.37, 25.29], [8.9, 1.15, 25.29], [3.66, 4.1, 25.32], [1.6, 6.38, 25.32], [1.13, 9.21, 25.6], [6.39, 6.53, 25.6], [4.14, 1.28, 25.64], [9.43, 4.0, 25.65], [2.66, 2.58, 26.76], [2.52, 7.79, 26.75], [7.76, 7.98, 26.73], [7.92, 2.68, 26.74], [0.15, 5.54, 26.72], [5.38, 10.22, 26.64], [5.26, 4.95, 26.73], [10.47, 0.27, 26.72], [3.97, 6.47, 27.63], [9.19, 9.28, 27.7], [1.21, 3.97, 27.87], [6.43, 1.29, 27.82], [6.87, 4.14, 27.97], [1.59, 1.09, 27.94], [9.27, 1.61, 28.19], [1.24, 6.74, 28.16], [4.02, 3.67, 28.31], [6.41, 9.01, 28.07], [7.84, 10.4, 29.03], [2.72, 5.38, 29.05], [5.78, 2.78, 29.34], [0.51, 2.38, 29.31], [1.75, 1.4, 30.83], [7.0, 1.32, 30.64], [1.87, 0.0, 48.89], [4.21, 7.31, 48.72], [0.5, 8.82, 47.83], [3.05, 6.18, 47.83], [4.17, 10.08, 47.1], [2.08, 7.53, 46.77], [1.63, 10.3, 46.28], [10.07, 7.58, 46.03], [3.24, 9.04, 45.21], [0.79, 6.4, 45.19], [10.07, 10.48, 44.4], [1.59, 7.78, 44.01], [2.12, 0.13, 43.75], [4.13, 7.91, 43.36], [0.48, 9.36, 42.56], [2.91, 6.75, 42.56], [4.05, 5.5, 41.76], [2.2, 8.08, 41.3], [1.51, 5.69, 41.17], [10.17, 8.27, 40.71], [3.24, 9.66, 39.92], [0.81, 7.02, 39.91], [10.09, 5.86, 39.11], [1.58, 8.39, 38.67], [2.14, 6.0, 38.54], [4.13, 8.53, 38.09], [0.48, 9.97, 37.29], [2.91, 7.37, 37.29], [4.05, 6.12, 36.49], [2.14, 8.7, 36.1], [1.51, 6.3, 35.84], [10.11, 8.87, 35.44], [3.27, 10.31, 34.66], [0.79, 7.67, 34.65], [9.96, 6.57, 33.84], [1.73, 9.01, 33.57], [1.99, 6.55, 33.15], [4.16, 9.25, 32.53], [0.74, 10.5, 32.11], [3.01, 7.83, 32.03], [3.89, 6.53, 30.95], [1.79, 8.64, 30.97], [7.12, 0.0, 48.89], [9.46, 7.31, 48.72], [5.75, 8.82, 47.83], [8.3, 6.18, 47.83], [9.42, 10.08, 47.1], [7.33, 7.53, 46.77], [6.88, 10.3, 46.28], [4.82, 7.58, 46.03], [8.49, 9.04, 45.21], [6.04, 6.4, 45.19], [4.82, 10.48, 44.4], [6.84, 7.78, 44.01], [7.37, 0.13, 43.75], [9.38, 7.91, 43.36], [5.73, 9.36, 42.56], [8.16, 6.75, 42.56], [9.3, 5.5, 41.76], [7.45, 8.08, 41.3], [6.76, 5.69, 41.17], [4.92, 8.27, 40.71], [8.49, 9.66, 39.92], [6.06, 7.02, 39.91], [4.84, 5.86, 39.11], [6.83, 8.39, 38.67], [7.39, 6.0, 38.54], [9.38, 8.53, 38.09], [5.73, 9.97, 37.29], [8.16, 7.37, 37.29], [9.3, 6.12, 36.49], [7.4, 8.7, 36.07], [6.77, 6.3, 35.8], [4.86, 8.87, 35.42], [8.52, 10.32, 34.64], [6.05, 7.69, 34.61], [4.7, 6.63, 33.76], [6.91, 9.06, 33.52], [7.25, 6.61, 33.07], [9.48, 9.26, 32.72], [5.85, 0.12, 32.07], [8.33, 7.94, 32.04], [9.42, 6.8, 31.12], [7.34, 8.97, 30.86], [1.87, 5.25, 48.89], [4.21, 2.06, 48.72], [0.5, 3.57, 47.83], [3.05, 0.93, 47.83], [4.17, 4.83, 47.1], [2.08, 2.28, 46.77], [1.63, 5.05, 46.28], [10.07, 2.33, 46.03], [3.24, 3.79, 45.21], [0.79, 1.15, 45.19], [10.07, 5.23, 44.4], [1.59, 2.53, 44.01], [2.12, 5.38, 43.75], [4.13, 2.66, 43.36], [0.48, 4.11, 42.56], [2.91, 1.5, 42.56], [4.05, 0.25, 41.76], [2.2, 2.83, 41.3], [1.51, 0.44, 41.17], [10.17, 3.02, 40.71], [3.24, 4.41, 39.92], [0.81, 1.77, 39.91], [10.09, 0.61, 39.11], [1.58, 3.14, 38.67], [2.14, 0.75, 38.54], [4.13, 3.28, 38.09], [0.48, 4.72, 37.29], [2.91, 2.12, 37.29], [4.05, 0.87, 36.49], [2.13, 3.47, 36.07], [1.54, 1.06, 35.91], [10.06, 3.59, 35.43], [3.17, 5.01, 34.62], [0.79, 2.41, 34.67], [10.18, 1.18, 33.81], [1.47, 3.76, 33.45], [2.27, 1.39, 33.32], [3.94, 4.07, 32.72], [0.33, 5.32, 32.1], [2.8, 2.66, 31.87], [4.36, 1.97, 31.1], [1.77, 4.04, 30.79], [7.12, 5.25, 48.89], [9.46, 2.06, 48.72], [5.75, 3.57, 47.83], [8.3, 0.93, 47.83], [9.42, 4.83, 47.1], [7.33, 2.28, 46.77], [6.88, 5.05, 46.28], [4.82, 2.33, 46.03], [8.49, 3.79, 45.21], [6.04, 1.15, 45.19], [4.82, 5.23, 44.4], [6.84, 2.53, 44.01], [7.37, 5.38, 43.75], [9.38, 2.66, 43.36], [5.73, 4.11, 42.56], [8.16, 1.5, 42.56], [9.3, 0.25, 41.76], [7.45, 2.83, 41.3], [6.76, 0.44, 41.17], [4.92, 3.02, 40.71], [8.49, 4.41, 39.92], [6.06, 1.77, 39.91], [4.84, 0.61, 39.11], [6.83, 3.14, 38.67], [7.39, 0.75, 38.54], [9.38, 3.28, 38.09], [5.73, 4.72, 37.29], [8.16, 2.12, 37.29], [9.3, 0.87, 36.49], [7.38, 3.47, 36.09], [6.8, 1.07, 35.9], [4.79, 3.58, 35.46], [8.43, 5.01, 34.62], [6.03, 2.43, 34.69], [4.92, 1.18, 33.84], [6.72, 3.81, 33.53], [7.46, 1.4, 33.25], [9.19, 4.03, 32.68], [5.61, 5.28, 32.11], [8.07, 2.66, 31.87], [9.56, 1.88, 31.07], [6.95, 3.93, 30.91]], "relaxed_positions_A": [[8.85, 6.67, 7.11], [3.6, 9.08, 7.11], [4.66, 7.72, 8.27], [9.91, 8.03, 8.27], [2.77, 10.4, 8.54], [8.02, 5.36, 8.55], [1.24, 8.83, 9.29], [9.36, 3.8, 9.42], [6.49, 6.92, 9.29], [4.11, 1.45, 9.42], [3.59, 6.32, 9.48], [8.84, 9.43, 9.48], [6.58, 4.08, 9.82], [1.33, 1.18, 9.82], [9.35, 6.61, 9.87], [4.09, 9.14, 9.87], [7.81, 7.96, 10.84], [7.98, 2.77, 10.76], [2.74, 2.49, 10.76], [2.55, 7.79, 10.84], [5.15, 0.3, 10.9], [10.4, 4.95, 10.9], [0.03, 10.23, 10.78], [5.27, 5.52, 10.78], [9.38, 1.3, 11.9], [4.13, 3.96, 11.9], [6.36, 9.26, 11.94], [1.11, 6.5, 11.94], [3.66, 1.14, 12.24], [1.59, 9.36, 12.22], [6.84, 6.39, 12.22], [8.91, 4.12, 12.24], [3.96, 6.82, 12.35], [6.53, 1.61, 12.14], [9.21, 8.94, 12.35], [1.27, 3.64, 12.14], [2.63, 5.23, 13.14], [7.88, 0.02, 13.14], [10.2, 2.61, 13.48], [0.32, 7.91, 13.5], [5.57, 7.84, 13.5], [4.94, 2.64, 13.48], [7.87, 5.25, 13.86], [2.62, 0.0, 13.86], [6.51, 3.66, 14.66], [3.98, 8.91, 14.66], [1.26, 1.59, 14.66], [9.23, 6.84, 14.66], [6.84, 9.36, 14.78], [8.91, 1.14, 14.78], [3.66, 4.11, 14.78], [1.59, 6.39, 14.78], [1.14, 9.23, 15.11], [6.39, 6.51, 15.11], [4.11, 1.26, 15.11], [9.36, 3.98, 15.11], [2.62, 2.62, 16.14], [2.62, 7.87, 16.14], [7.87, 7.87, 16.14], [7.87, 2.62, 16.14], [0.0, 5.59, 16.14], [5.25, 10.16, 16.14], [5.25, 4.91, 16.14], [0.0, 0.34, 16.14], [4.11, 6.51, 17.17], [9.36, 9.23, 17.17], [1.14, 3.98, 17.17], [6.39, 1.26, 17.17], [8.91, 6.39, 17.5], [6.84, 4.11, 17.5], [1.59, 1.14, 17.5], [3.66, 9.36, 17.5], [9.23, 1.59, 17.63], [1.26, 6.84, 17.63], [3.98, 3.66, 17.63], [6.51, 8.91, 17.63], [7.87, 0.0, 18.43], [2.62, 5.25, 18.43], [4.91, 7.87, 18.77], [5.59, 2.62, 18.77], [0.34, 2.62, 18.77], [10.16, 7.87, 18.77], [2.62, 0.0, 19.11], [7.87, 5.25, 19.11], [1.26, 8.91, 19.91], [9.23, 3.66, 19.91], [6.51, 6.84, 19.91], [3.98, 1.59, 19.91], [1.59, 4.11, 20.03], [3.66, 6.39, 20.03], [8.91, 9.36, 20.03], [6.84, 1.14, 20.03], [6.39, 3.98, 20.36], [1.14, 1.26, 20.36], [9.36, 6.51, 20.36], [4.11, 9.23, 20.36], [7.87, 7.87, 21.39], [7.87, 2.62, 21.39], [2.62, 2.62, 21.39], [2.62, 7.87, 21.39], [5.25, 0.34, 21.39], [0.0, 4.91, 21.39], [0.0, 10.16, 21.39], [5.25, 5.59, 21.39], [9.36, 1.26, 22.42], [4.11, 3.98, 22.42], [6.39, 9.23, 22.42], [1.14, 6.51, 22.42], [3.66, 1.14, 22.75], [1.59, 9.36, 22.75], [6.84, 6.39, 22.75], [8.91, 4.11, 22.75], [3.98, 6.84, 22.88], [6.51, 1.59, 22.88], [9.23, 8.91, 22.88], [1.26, 3.66, 22.88], [2.64, 5.22, 23.66], [7.89, 0.03, 23.64], [10.17, 2.61, 24.02], [0.31, 7.88, 24.02], [5.57, 7.86, 24.02], [4.92, 2.64, 24.02], [7.9, 5.27, 24.38], [2.62, 0.0, 24.38], [6.55, 3.68, 25.1], [4.0, 8.93, 25.33], [1.29, 1.59, 25.12], [9.26, 6.83, 25.37], [6.87, 9.37, 25.24], [8.9, 1.15, 25.25], [3.65, 4.1, 25.27], [1.61, 6.37, 25.28], [1.14, 9.21, 25.57], [6.4, 6.54, 25.57], [4.14, 1.28, 25.6], [9.42, 4.0, 25.61], [2.66, 2.59, 26.67], [2.53, 7.77, 26.67], [7.76, 7.99, 26.67], [7.93, 2.68, 26.65], [0.15, 5.55, 26.64], [5.39, 10.22, 26.56], [5.26, 4.95, 26.64], [10.47, 0.29, 26.64], [3.97, 6.44, 27.53], [9.17, 9.32, 27.6], [1.23, 3.98, 27.77], [6.45, 1.29, 27.71], [6.85, 4.12, 27.89], [1.57, 1.12, 27.87], [9.27, 1.63, 28.09], [1.26, 6.73, 28.08], [4.02, 3.65, 28.2], [6.41, 9.03, 28.0], [7.83, 10.43, 28.9], [2.72, 5.36, 28.93], [5.77, 2.77, 29.21], [0.5, 2.41, 29.18], [1.7, 1.43, 30.72], [6.98, 1.33, 30.53], [1.87, -0.02, 48.76], [4.2, 7.29, 48.59], [0.5, 8.8, 47.7], [3.04, 6.16, 47.7], [4.16, 10.06, 46.97], [2.07, 7.51, 46.64], [1.62, 10.28, 46.15], [10.07, 7.55, 45.9], [3.24, 9.01, 45.08], [0.79, 6.37, 45.06], [10.07, 10.45, 44.27], [1.58, 7.76, 43.88], [2.12, 0.11, 43.62], [4.13, 7.89, 43.23], [0.48, 9.33, 42.43], [2.91, 6.73, 42.43], [4.05, 5.48, 41.63], [2.2, 8.06, 41.18], [1.51, 5.67, 41.04], [10.16, 8.25, 40.58], [3.23, 9.64, 39.79], [0.8, 6.99, 39.78], [10.08, 5.84, 38.98], [1.57, 8.37, 38.54], [2.14, 5.98, 38.41], [4.13, 8.51, 37.97], [0.48, 9.95, 37.16], [2.91, 7.34, 37.16], [4.05, 6.09, 36.36], [2.15, 8.68, 35.97], [1.5, 6.29, 35.72], [10.11, 8.86, 35.32], [3.28, 10.3, 34.53], [0.79, 7.66, 34.53], [9.94, 6.58, 33.7], [1.73, 9.01, 33.46], [1.98, 6.54, 33.04], [4.17, 9.24, 32.41], [0.75, 10.5, 32.0], [3.0, 7.83, 31.92], [3.86, 6.52, 30.84], [1.79, 8.64, 30.86], [7.12, -0.02, 48.76], [9.45, 7.29, 48.59], [5.75, 8.8, 47.7], [8.29, 6.16, 47.7], [9.41, 10.06, 46.97], [7.32, 7.51, 46.64], [6.87, 10.28, 46.15], [4.82, 7.55, 45.9], [8.49, 9.01, 45.08], [6.04, 6.37, 45.06], [4.82, 10.45, 44.27], [6.83, 7.76, 43.88], [7.37, 0.11, 43.62], [9.38, 7.89, 43.23], [5.73, 9.33, 42.43], [8.16, 6.73, 42.43], [9.3, 5.48, 41.63], [7.45, 8.06, 41.18], [6.76, 5.67, 41.04], [4.91, 8.25, 40.58], [8.48, 9.64, 39.79], [6.05, 6.99, 39.78], [4.83, 5.84, 38.98], [6.82, 8.37, 38.54], [7.39, 5.98, 38.41], [9.38, 8.51, 37.97], [5.73, 9.95, 37.16], [8.16, 7.34, 37.16], [9.3, 6.09, 36.36], [7.4, 8.68, 35.94], [6.75, 6.29, 35.67], [4.87, 8.86, 35.29], [8.52, 10.31, 34.52], [6.05, 7.68, 34.48], [4.69, 6.64, 33.62], [6.92, 9.06, 33.4], [7.24, 6.61, 32.95], [9.49, 9.24, 32.61], [5.87, 0.1, 31.96], [8.33, 7.94, 31.93], [9.39, 6.78, 30.98], [7.37, 8.99, 30.74], [1.87, 5.23, 48.76], [4.2, 2.04, 48.59], [0.5, 3.55, 47.7], [3.04, 0.91, 47.7], [4.16, 4.81, 46.97], [2.07, 2.26, 46.64], [1.62, 5.03, 46.15], [10.07, 2.3, 45.9], [3.24, 3.76, 45.08], [0.79, 1.12, 45.06], [10.07, 5.2, 44.27], [1.58, 2.51, 43.88], [2.12, 5.36, 43.62], [4.13, 2.64, 43.23], [0.48, 4.08, 42.43], [2.91, 1.48, 42.43], [4.05, 0.23, 41.63], [2.2, 2.81, 41.18], [1.51, 0.42, 41.04], [10.16, 3.0, 40.58], [3.23, 4.39, 39.79], [0.8, 1.74, 39.78], [10.08, 0.59, 38.98], [1.57, 3.12, 38.54], [2.14, 0.73, 38.41], [4.13, 3.26, 37.97], [0.48, 4.7, 37.16], [2.91, 2.09, 37.16], [4.05, 0.84, 36.36], [2.13, 3.45, 35.94], [1.54, 1.04, 35.79], [10.06, 3.58, 35.3], [3.16, 5.0, 34.49], [0.8, 2.39, 34.54], [10.18, 1.17, 33.69], [1.45, 3.76, 33.32], [2.28, 1.4, 33.21], [3.94, 4.07, 32.6], [0.32, 5.32, 31.96], [2.78, 2.68, 31.75], [4.33, 2.01, 30.95], [1.77, 4.05, 30.66], [7.12, 5.23, 48.76], [9.45, 2.04, 48.59], [5.75, 3.55, 47.7], [8.29, 0.91, 47.7], [9.41, 4.81, 46.97], [7.32, 2.26, 46.64], [6.87, 5.03, 46.15], [4.82, 2.3, 45.9], [8.49, 3.76, 45.08], [6.04, 1.12, 45.06], [4.82, 5.2, 44.27], [6.83, 2.51, 43.88], [7.37, 5.36, 43.62], [9.38, 2.64, 43.23], [5.73, 4.08, 42.43], [8.16, 1.48, 42.43], [9.3, 0.23, 41.63], [7.45, 2.81, 41.18], [6.76, 0.42, 41.04], [4.91, 3.0, 40.58], [8.48, 4.39, 39.79], [6.05, 1.74, 39.78], [4.83, 0.59, 38.98], [6.82, 3.12, 38.54], [7.39, 0.73, 38.41], [9.38, 3.26, 37.97], [5.73, 4.7, 37.16], [8.16, 2.09, 37.16], [9.3, 0.84, 36.36], [7.38, 3.46, 35.96], [6.79, 1.05, 35.78], [4.79, 3.56, 35.34], [8.42, 5.0, 34.49], [6.04, 2.41, 34.56], [4.93, 1.16, 33.71], [6.71, 3.81, 33.4], [7.47, 1.41, 33.14], [9.17, 4.05, 32.54], [5.59, 5.28, 31.97], [8.04, 2.67, 31.74], [9.53, 1.91, 30.93], [6.91, 3.92, 30.78]], "largest_force_eV_per_A": 0.064}, "notes_on_the_results": {"warnings": ["Ho₂O₃'s bare levels, and so the dipole, are those of its partly filled plane, and may be far from a real surface's. So may the line-up, where the crystals hardly bond.", "YTaO₄'s bare levels, and so the dipole, are those of its partly filled plane, and may be far from a real surface's. So may the line-up, where the crystals hardly bond.", "The joined cell has rearranged, moving an atom of O in Ho₂O₃ by 2.7 Å, and another search could end elsewhere.", "The crystals have begun to react or mix, and the values include that. These atoms have lost at least half of their shortest bonds to their own crystal, and are bonded to the other: 1 O of Ho₂O₃ (from Ho to Ta)."]}, "run_times": ["structure search with the learned potential PET-MAD and D3 (328 atoms): 1,685 s on 16 vCPUs (AMD EPYC).", "r²SCAN+rVV10 potentials and edges of a bulk crystal in our DFT code, 2 runs (12 to 40 atoms): 4 to 13 s each on 16 vCPUs (AMD EPYC, Intel Xeon).", "HSE06 band edges of a bulk crystal in our DFT code (40 atoms): 229 s on 60 vCPUs (Intel Xeon).", "HSE06 band edges of a bulk crystal in our DFT code (12 atoms): 12 s on 16 vCPUs (AMD EPYC).", "r²SCAN+rVV10 relaxation of a slab in our DFT code, 5 runs (160 to 328 atoms): 219 to 3,480 s each on 16 vCPUs (AMD EPYC, Intel Xeon).", "r²SCAN+rVV10 single point of a slab in our DFT code, 5 runs (160 to 328 atoms): 87 to 461 s each on 16 vCPUs (AMD EPYC, Intel Xeon)."]}